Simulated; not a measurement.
{"series": "Diffusion of Mn in place of Al, with one Al vacancy, along grain boundaries of IrAl (CsCl type)", "what_changes": "the boundary", "about": "These values are gathered from the members' own records, and the series may have further members that aren't given here. A pair of members is compared in the methods that have both. The methods disagree on it if two put it in opposite orders, each by more than any stated margin, and it's otherwise too close to tell if one is within that margin. Signs are counted likewise. A percentage is null where the mean size is within the margin. Agreement between methods doesn't show that they're right.", "quantities": [{"quantity": "migration barrier in the easiest direction, in eV", "methods_and_checks": ["r²SCAN forms and saddles in the DFT code, from a learned potential's search, with the other methods as single points on those structures, scaled to their own lattices. They're at 0 K, with one defect in a small periodic cell. Each migration barrier counts from the lowest state in its own cell, so a boundary that binds the mover can have a higher one than the crystal and still carry more. A migration barrier leaves out the cost of forming the defect. Antisites weren't sought beside a guest, while one of the host's own defects stands for any small group that was found with that atom less or more. Too few measurements could be compared to pass or fail our migration barriers in conducting compounds. The mean error of r²SCAN was 1.56 eV for 3 loosely measured activation energies of guests in films of TiN (205% of their size, with all of ours too high). Such measurements disagree widely, and a film may have open gaps between its grains."], "members": [{"member": "Σ3 (112)[1-10] symmetric tilt boundary", "r²SCAN": 2.4, "PBEsol": 2.45, "RPBE": 2.17}, {"member": "Σ5 (310)[001] symmetric tilt boundary", "PBEsol": 1.13, "RPBE": 1.1}, {"member": "Σ3 (111)[1-10] symmetric tilt boundary", "r²SCAN": 1.38, "PBEsol": 1.28, "RPBE": 1.18}]}, {"quantity": "segregation energy of the lowest state, in eV (negative where it's bound)", "methods_and_checks": ["r²SCAN forms and saddles in the DFT code, from a learned potential's search, with the other methods as single points on those structures, scaled to their own lattices. They're at 0 K, with one defect in a small periodic cell. Each migration barrier counts from the lowest state in its own cell, so a boundary that binds the mover can have a higher one than the crystal and still carry more. A migration barrier leaves out the cost of forming the defect. Antisites weren't sought beside a guest, while one of the host's own defects stands for any small group that was found with that atom less or more. Too few measurements could be compared to pass or fail our migration barriers in conducting compounds. The mean error of r²SCAN was 1.56 eV for 3 loosely measured activation energies of guests in films of TiN (205% of their size, with all of ours too high). Such measurements disagree widely, and a film may have open gaps between its grains. The perfect crystal's energy, from which a segregation energy counts, is corrected to a cell of 432 sites, by r²SCAN's change there, in every method. "], "members": [{"member": "Σ3 (112)[1-10] symmetric tilt boundary", "PBEsol": 0.43, "RPBE": 0.44}, {"member": "Σ5 (310)[001] symmetric tilt boundary"}, {"member": "Σ3 (111)[1-10] symmetric tilt boundary"}]}, {"quantity": "migration barrier in the easiest direction less the perfect crystal's, in eV", "methods_and_checks": ["r²SCAN forms and saddles in the DFT code, from a learned potential's search, with the other methods as single points on those structures, scaled to their own lattices. They're at 0 K, with one defect in a small periodic cell. Each migration barrier counts from the lowest state in its own cell, so a boundary that binds the mover can have a higher one than the crystal and still carry more. A migration barrier leaves out the cost of forming the defect. Antisites weren't sought beside a guest, while one of the host's own defects stands for any small group that was found with that atom less or more. Too few measurements could be compared to pass or fail our migration barriers in conducting compounds. The mean error of r²SCAN was 1.56 eV for 3 loosely measured activation energies of guests in films of TiN (205% of their size, with all of ours too high). Such measurements disagree widely, and a film may have open gaps between its grains."], "members": [{"member": "Σ3 (112)[1-10] symmetric tilt boundary", "r²SCAN": -0.73, "PBEsol": -0.67, "RPBE": -0.61}, {"member": "Σ5 (310)[001] symmetric tilt boundary", "r²SCAN": -1.82, "PBEsol": -1.99, "RPBE": -1.68}, {"member": "Σ3 (111)[1-10] symmetric tilt boundary", "r²SCAN": -1.75, "RPBE": -1.6}]}, {"quantity": "activation energy of that mover's dilute flux in the easiest direction less the perfect crystal's, in eV (with the segregation energy counted)", "methods_and_checks": ["r²SCAN forms and saddles in the DFT code, from a learned potential's search, with the other methods as single points on those structures, scaled to their own lattices. They're at 0 K, with one defect in a small periodic cell. Each migration barrier counts from the lowest state in its own cell, so a boundary that binds the mover can have a higher one than the crystal and still carry more. A migration barrier leaves out the cost of forming the defect. Antisites weren't sought beside a guest, while one of the host's own defects stands for any small group that was found with that atom less or more. Too few measurements could be compared to pass or fail our migration barriers in conducting compounds. The mean error of r²SCAN was 1.56 eV for 3 loosely measured activation energies of guests in films of TiN (205% of their size, with all of ours too high). Such measurements disagree widely, and a film may have open gaps between its grains. The perfect crystal's energy, from which a segregation energy counts, is corrected to a cell of 432 sites, by r²SCAN's change there, in every method. "], "members": [{"member": "Σ3 (112)[1-10] symmetric tilt boundary", "r²SCAN": -0.26, "PBEsol": -0.24, "RPBE": -0.17}, {"member": "Σ5 (310)[001] symmetric tilt boundary"}, {"member": "Σ3 (111)[1-10] symmetric tilt boundary"}]}]}